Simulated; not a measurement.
{"material": "Fm-3m PbSe(111) on Immm Li₂PdO₂(001)", "family": "junctions of semiconductors and insulators", "design": {"substrate": "Li2PdO2", "film": "PbSe", "fit": 1}, "method": "One abrupt interface between two stoichiometric slabs in vacuum, at 0 K, with the film strained to the substrate. Indices are on the axes of each space group's standard setting. Each crystal was relaxed beforehand in r²SCAN+rVV10 in VASP. The learned potential PET-MAD ranked its faces and endings, and with D3 chose the arrangement, and but for magnetic metals and some other magnets set the film's thinning and inner displacements and each slab's far face, which DFT holds as they are. r²SCAN+rVV10 in our DFT code (PAW, 480 eV, dipole correction) relaxed up to 6 Å on each side of the interface, and the same atoms of each slab alone, for up to three pairs of endings. The values are those of the pair with the highest work of separation less the cost of its two cuts, which is the potential's less what the bare slabs gain in DFT. Band edges are those of the unstrained bulk crystals in HSE06, plus any spin–orbit shift, lined up by the atoms' potentials in each slab's middle, and followed to the interface along any field there. The spin–orbit shifts of PbSe are HSE06's own, on that build. They're how far the whole zone's edges move, against the mean potential, when the coupling is turned on. The spin–orbit shifts of Li₂PdO₂ are from r²SCAN in VASP.", "check_against_measurements": {"summary": "The valence offsets were compared with published measurements on 103 pairs, whatever face was measured, and the conduction offsets on 40, many of them derived from measured gaps. They were 0.91 and 0.93 eV off (root mean square). Half of the valence offsets were within 0.38 eV, but 19 missed by over 1 eV, and the worst by 3.9 eV. Sorted afterwards, those with a face that is said to be made neutral by a partly filled plane, or with a warning of a field, did no better than predicting no change, and those with a gap of over 6 eV were about 1.2 eV off. The work and the dipole are unchecked. About a fifth of the library was added after this comparison: most of its magnets, ordered alloys and semimetals, every crystal of over 24 atoms, and those with Pr, Nd or a noble gas.", "properties": {"valence offset": {"bar": "missed, with a mean error in a change of 0.92 eV, against a bar of 0.35 and 1.76 for predicting no change", "least_change_taken_as_resolved": "0.95 eV"}, "conduction offset": {"bar": "missed, with a mean error in a change of 0.70 eV, against a bar of 0.35 and 1.42 for predicting no change", "least_change_taken_as_resolved": "0.95 eV"}}}, "known_limit": "Our DFT code often warns that a k-mesh, which is shifted off Γ, lacks the crystal's symmetry. For 107 bulk crystals with that warning, the HSE06 gaps were within 0.1 eV of VASP's. Its effect on the slabs is untested.", "warnings": ["Nothing tests how far the two crystals would react in time, or whether this interface could be grown. Other faces, endings or oxygen contents can give very different values."], "caution": "Some of these results are doubtful; see the notes after them.", "substrate": {"formula": "Li2PdO2", "space_group": "Immm", "lattice_lengths_A": [2.988, 3.732, 9.159], "face": "(001)", "cells_in_the_ending": 1, "outer_planes_before_relaxing": "Li, O at 0.4 Å, Pd at 1.8 Å", "on_the_relaxed_bare_face": "each element's outermost atom lies at a depth of 0.0 Å for Li, 0.2 Å for O and 1.5 Å for Pd", "hse06_gap_eV": 3.21, "r2scan_rvv10_gap_without_spin_orbit_coupling_eV": 1.61, "spin_orbit_coupling_included": true, "bare_ionisation_energy_eV": 5.08, "bare_electron_affinity_eV": 1.88}, "film": {"formula": "PbSe", "space_group": "Fm-3m", "lattice_lengths_A": [6.145, 6.145, 6.145], "face": "(111)", "cells_in_the_ending": 2, "outer_planes_before_relaxing": "Pb, Se₂ at 1.8 Å", "on_the_relaxed_bare_face": "each element's outermost atom lies at a depth of 0.0 Å for Pb and 1.3 Å for Se", "note": "The lattice lengths are the unstrained crystal's, and the bare levels the strained film's.", "hse06_gap_eV": 0.15, "r2scan_rvv10_gap_without_spin_orbit_coupling_eV": 0.57, "spin_orbit_coupling_included": true, "bare_ionisation_energy_eV": 4.09, "bare_electron_affinity_eV": 3.93}, "fit": "4 cells of PbSe(111) on 6 of Li₂PdO₂(001), with [11-2] along [010], in 66.9 Å² and 206 atoms; the film is strained by +3.2% and −0.8% in the plane and −1.4% along its normal", "values": {"valence_offset_eV": 1.38, "conduction_offset_eV": -1.67, "work_of_separation_J_per_m2": 0.45, "shortest_distance_across_A": 2.45, "interface_dipole_eV": 0.39, "alignment": "straddling (type I), with the lower conduction edge in PbSe and the higher valence edge in PbSe"}, "standard_errors": {}, "definitions": {"valence_offset_eV": "The film's valence edge less the substrate's.", "conduction_offset_eV": "The film's conduction edge less the substrate's.", "work_of_separation_J_per_m2": "The energy to part the interface into two relaxed slabs, with the film still strained.", "shortest_distance_across_A": "The shortest distance between an atom of the substrate and one of the film.", "interface_dipole_eV": "How far joining raises the film's levels against the substrate's, from where a common vacuum level puts them."}, "search": ["the learned potential PET-MAD, with D3's dispersion, relaxed 32 placings, and has a work of separation of 0.52 J/m² for this one", "Li₂PdO₂ ends, before relaxing and in one cell of its face, in Li, O at 0.4 Å, Pd at 1.8 Å", "PbSe(111) is made neutral by a partly filled outer plane, and ends, before relaxing and in 2 cells of its face, in Pb, Se₂ at 1.8 Å"], "other_endings": [], "bonding": "shortest distance across 2.45 Å (Pb–O, the film's atom first); contacts within 1.17 times their covalent radii and 0.7 Å of both atoms' shortest: Pb–O 1.5 per nm² at 2.45 Å, Se–Li 4.5 per nm² at 2.71–2.85 Å, Pb–Li 4.5 per nm² at 2.80–2.87 Å", "structure": {"cell_A": [[0.0, 7.464, 0.0], [-8.965, 0.0, 0.0], [0.0, 0.0, 60.48]], "symbols": "Li O Pd O Li Li O Pd O Li Li O Pd O Li Li O Pd O Li Li O Pd O Li Li O Pd O Li Li O Pd O Li Li O Pd O Li Li O Pd O Li Li O Pd O Li Li O Pd O Li Li O Pd O Li Li O Pd O Li Li O Pd O Li Li O Pd O Li Li O Pd O Li Li O Pd O Li Li O Pd O Li Li O Pd O Li Li O Pd O Li Li O Pd O Li Li O Pd O Li Li O Pd O Li Li O Pd O Li Li O Pd O Li Li O Pd O Li Li O Pd O Li Li O Pd O Li Li O Pd O Li Li O Pd O Li Pb Se Se Pb Pb Se Se Pb Pb Se Se Pb Pb Se Se Pb Pb Se Se Pb Pb Se Se Pb Pb Se Se Pb Pb Se Se Pb Pb Se Se Pb Pb Se Se Pb Pb Se Se Pb Pb Se Se Pb Pb Se Se Pb Pb Se Se Pb", "substrate_atoms": 150, "positions_from_the_learned_potential_A": [[-4.49, 1.86, 6.72], [-4.48, 7.46, 6.86], [-5.98, 7.46, 8.21], [-4.48, 3.73, 9.61], [-4.48, 1.86, 10.08], [-5.97, 7.46, 10.96], [-5.98, 1.86, 11.42], [-4.48, 1.87, 12.8], [-5.98, 1.87, 14.18], [-5.98, 3.73, 14.63], [-4.48, 1.87, 15.54], [-4.48, 0.0, 15.99], [-5.98, 0.0, 17.38], [-4.48, 3.73, 18.76], [-4.48, 1.87, 19.21], [-2.99, 0.0, 20.12], [-2.99, 1.87, 20.57], [-4.48, 1.87, 21.96], [-5.97, 1.87, 23.34], [-5.97, 3.72, 23.8], [-4.47, 1.87, 24.67], [-4.48, 0.03, 25.12], [-5.97, 0.02, 26.52], [-4.49, 3.68, 27.96], [-4.44, 1.8, 28.53], [-4.49, 5.59, 6.72], [-4.48, 3.72, 6.86], [-5.98, 3.73, 8.21], [-4.48, 7.46, 9.61], [-4.48, 5.59, 10.08], [-5.97, 3.73, 10.96], [-5.98, 5.59, 11.42], [-4.48, 5.6, 12.8], [-5.98, 5.6, 14.18], [-5.98, 7.46, 14.63], [-4.48, 5.6, 15.54], [-4.48, 3.73, 15.99], [-5.98, 3.73, 17.38], [-4.48, 7.46, 18.76], [-4.48, 5.6, 19.21], [-2.99, 3.73, 20.12], [-2.99, 5.6, 20.57], [-4.48, 5.6, 21.96], [-5.97, 5.59, 23.34], [-5.96, 7.46, 23.79], [-4.47, 5.62, 24.68], [-4.47, 3.74, 25.18], [-5.97, 3.63, 26.55], [-4.49, 0.05, 27.88], [-4.6, 5.65, 27.83], [-1.5, 1.86, 6.72], [-1.5, 7.46, 6.86], [-2.99, 7.46, 8.21], [-1.5, 3.73, 9.61], [-1.5, 1.86, 10.08], [-2.99, 7.46, 10.96], [-2.99, 1.86, 11.42], [-1.49, 1.87, 12.8], [-2.99, 1.87, 14.18], [-2.99, 3.73, 14.63], [-1.49, 1.87, 15.54], [-1.49, 0.0, 15.99], [-2.99, 0.0, 17.38], [-1.49, 3.73, 18.76], [-1.49, 1.87, 19.21], [-0.0, 0.0, 20.12], [-0.0, 1.87, 20.57], [-1.49, 1.87, 21.96], [-2.99, 1.88, 23.34], [-2.99, 3.74, 23.8], [-1.5, 1.87, 24.67], [-1.5, 0.03, 25.12], [-2.99, 0.05, 26.54], [-1.49, 3.68, 27.96], [-1.54, 1.79, 28.53], [-1.5, 5.59, 6.72], [-1.5, 3.72, 6.86], [-2.99, 3.73, 8.21], [-1.5, 7.46, 9.61], [-1.5, 5.59, 10.08], [-2.99, 3.73, 10.96], [-2.99, 5.59, 11.42], [-1.49, 5.6, 12.8], [-2.99, 5.6, 14.18], [-2.99, 7.46, 14.63], [-1.49, 5.6, 15.54], [-1.49, 3.73, 15.99], [-2.99, 3.73, 17.38], [-1.49, 7.46, 18.76], [-1.49, 5.6, 19.21], [-0.0, 3.73, 20.12], [-0.0, 5.6, 20.57], [-1.49, 5.6, 21.96], [-2.99, 5.6, 23.34], [-2.98, 0.01, 23.79], [-1.49, 5.62, 24.67], [-1.51, 3.74, 25.18], [-2.99, 3.7, 26.58], [-1.49, 0.04, 27.88], [-1.38, 5.65, 27.82], [-7.48, 1.86, 6.72], [-7.47, 7.46, 6.86], [-0.0, 7.46, 8.21], [-7.47, 3.73, 9.61], [-7.47, 1.86, 10.08], [-8.96, 7.46, 10.96], [-8.97, 1.86, 11.42], [-7.47, 1.87, 12.8], [-8.97, 1.87, 14.18], [-8.97, 3.73, 14.63], [-7.47, 1.87, 15.54], [-7.47, 0.0, 15.99], [-8.97, 0.0, 17.38], [-7.47, 3.73, 18.76], [-7.47, 1.87, 19.21], [-5.98, 0.0, 20.12], [-5.98, 1.87, 20.57], [-7.47, 1.87, 21.96], [-0.0, 1.87, 23.34], [-8.96, 3.73, 23.8], [-7.47, 1.84, 24.66], [-7.47, 7.44, 25.12], [-0.0, 0.02, 26.52], [-7.47, 3.54, 27.89], [-7.47, 1.65, 28.45], [-7.48, 5.59, 6.72], [-7.47, 3.72, 6.86], [-0.0, 3.73, 8.21], [-7.47, 7.46, 9.61], [-7.47, 5.59, 10.08], [-8.96, 3.73, 10.96], [-8.97, 5.59, 11.42], [-7.47, 5.6, 12.8], [-8.97, 5.6, 14.18], [-8.97, 7.46, 14.63], [-7.47, 5.6, 15.54], [-7.47, 3.73, 15.99], [-8.97, 3.73, 17.38], [-7.47, 7.46, 18.76], [-7.47, 5.6, 19.21], [-5.98, 3.73, 20.12], [-5.98, 5.6, 20.57], [-7.47, 5.6, 21.96], [-0.0, 5.59, 23.34], [-0.0, 7.46, 23.79], [-7.46, 5.59, 24.61], [-7.47, 3.7, 25.16], [-0.01, 3.63, 26.55], [-7.47, 7.35, 27.87], [-7.47, 5.55, 27.41], [-5.22, 3.1, 53.76], [-5.23, 5.42, 52.3], [-7.46, 1.87, 52.4], [-5.22, 0.58, 50.5], [-7.47, 4.35, 50.65], [-5.23, 3.01, 48.78], [-7.46, 6.87, 48.83], [-5.22, 5.62, 47.06], [-7.47, 1.89, 47.06], [-5.22, 0.64, 45.31], [-7.47, 4.37, 45.31], [-5.22, 3.13, 43.56], [-7.47, 6.86, 43.56], [-5.22, 5.62, 41.81], [-7.47, 1.89, 41.81], [-5.22, 0.64, 40.06], [-7.47, 4.37, 40.06], [-5.22, 3.13, 38.31], [-7.47, 6.86, 38.31], [-5.22, 5.62, 36.56], [-7.47, 1.89, 36.56], [-5.23, 0.68, 34.89], [-7.46, 4.44, 34.76], [-5.21, 3.15, 32.9], [-7.46, 6.96, 33.17], [-5.17, 5.77, 31.5], [-7.46, 2.08, 31.15], [-7.46, 4.63, 30.07], [-0.73, 3.1, 53.76], [-0.75, 5.42, 52.3], [-2.98, 1.87, 52.4], [-0.74, 0.58, 50.5], [-2.99, 4.35, 50.65], [-0.74, 3.01, 48.78], [-2.98, 6.87, 48.83], [-0.74, 5.62, 47.06], [-2.98, 1.89, 47.06], [-0.74, 0.64, 45.31], [-2.98, 4.37, 45.31], [-0.74, 3.13, 43.56], [-2.98, 6.86, 43.56], [-0.74, 5.62, 41.81], [-2.98, 1.89, 41.81], [-0.74, 0.64, 40.06], [-2.98, 4.37, 40.06], [-0.74, 3.13, 38.31], [-2.98, 6.86, 38.31], [-0.74, 5.62, 36.56], [-2.98, 1.89, 36.56], [-0.72, 0.69, 34.89], [-2.98, 4.46, 34.79], [-0.74, 3.14, 32.9], [-2.98, 6.93, 33.16], [-0.78, 5.76, 31.49], [-2.98, 2.04, 30.99], [-2.98, 4.56, 29.94]], "relaxed_positions_A": [[-4.49, 1.86, 6.72], [-4.48, 7.46, 6.86], [-5.98, 7.46, 8.21], [-4.48, 3.73, 9.61], [-4.48, 1.86, 10.08], [-5.97, 7.46, 10.96], [-5.98, 1.86, 11.42], [-4.48, 1.87, 12.8], [-5.98, 1.87, 14.18], [-5.98, 3.73, 14.63], [-4.48, 1.87, 15.54], [-4.48, 0.0, 15.99], [-5.98, 0.0, 17.38], [-4.48, 3.73, 18.76], [-4.48, 1.87, 19.21], [-2.99, 0.0, 20.12], [-2.99, 1.87, 20.57], [-4.48, 1.87, 21.96], [-5.98, 1.87, 23.34], [-5.97, 3.73, 23.81], [-4.47, 1.87, 24.69], [-4.48, 0.02, 25.12], [-5.97, 0.03, 26.52], [-4.49, 3.68, 27.97], [-4.44, 1.79, 28.59], [-4.49, 5.59, 6.72], [-4.48, 3.72, 6.86], [-5.98, 3.73, 8.21], [-4.48, 7.46, 9.61], [-4.48, 5.59, 10.08], [-5.97, 3.73, 10.96], [-5.98, 5.59, 11.42], [-4.48, 5.6, 12.8], [-5.98, 5.6, 14.18], [-5.98, 7.46, 14.63], [-4.48, 5.6, 15.54], [-4.48, 3.73, 15.99], [-5.98, 3.73, 17.38], [-4.48, 7.46, 18.76], [-4.48, 5.6, 19.21], [-2.99, 3.73, 20.12], [-2.99, 5.6, 20.57], [-4.48, 5.6, 21.96], [-5.97, 5.59, 23.34], [-5.96, 7.46, 23.8], [-4.47, 5.61, 24.7], [-4.47, 3.74, 25.18], [-5.96, 3.63, 26.56], [-4.49, 0.05, 27.88], [-4.6, 5.66, 27.93], [-1.5, 1.86, 6.72], [-1.5, 7.46, 6.86], [-2.99, 7.46, 8.21], [-1.5, 3.73, 9.61], [-1.5, 1.86, 10.08], [-2.99, 7.46, 10.96], [-2.99, 1.86, 11.42], [-1.49, 1.87, 12.8], [-2.99, 1.87, 14.18], [-2.99, 3.73, 14.63], [-1.49, 1.87, 15.54], [-1.49, 0.0, 15.99], [-2.99, 0.0, 17.38], [-1.49, 3.73, 18.76], [-1.49, 1.87, 19.21], [0.0, 0.0, 20.12], [0.0, 1.87, 20.57], [-1.49, 1.87, 21.96], [-2.99, 1.88, 23.34], [-2.99, 3.74, 23.82], [-1.51, 1.87, 24.68], [-1.5, 0.02, 25.12], [-2.99, 0.05, 26.54], [-1.48, 3.67, 27.97], [-1.54, 1.79, 28.59], [-1.5, 5.59, 6.72], [-1.5, 3.72, 6.86], [-2.99, 3.73, 8.21], [-1.5, 7.46, 9.61], [-1.5, 5.59, 10.08], [-2.99, 3.73, 10.96], [-2.99, 5.59, 11.42], [-1.49, 5.6, 12.8], [-2.99, 5.6, 14.18], [-2.99, 7.46, 14.63], [-1.49, 5.6, 15.54], [-1.49, 3.73, 15.99], [-2.99, 3.73, 17.38], [-1.49, 7.46, 18.76], [-1.49, 5.6, 19.21], [0.0, 3.73, 20.12], [0.0, 5.6, 20.57], [-1.49, 5.6, 21.96], [-2.99, 5.6, 23.34], [-2.99, 0.01, 23.8], [-1.5, 5.61, 24.7], [-1.51, 3.74, 25.18], [-2.99, 3.69, 26.59], [-1.48, 0.05, 27.88], [-1.38, 5.65, 27.92], [-7.48, 1.86, 6.72], [-7.47, 7.46, 6.86], [-0.0, 7.46, 8.21], [-7.47, 3.73, 9.61], [-7.47, 1.86, 10.08], [-8.96, 7.46, 10.96], [-8.97, 1.86, 11.42], [-7.47, 1.87, 12.8], [-8.97, 1.87, 14.18], [-8.97, 3.73, 14.63], [-7.47, 1.87, 15.54], [-7.47, 0.0, 15.99], [-8.97, 0.0, 17.38], [-7.47, 3.73, 18.76], [-7.47, 1.87, 19.21], [-5.98, 0.0, 20.12], [-5.98, 1.87, 20.57], [-7.47, 1.87, 21.96], [-0.0, 1.87, 23.34], [-8.97, 3.73, 23.81], [-7.47, 1.84, 24.67], [-7.47, 7.44, 25.12], [-0.0, 0.03, 26.52], [-7.47, 3.56, 27.91], [-7.47, 1.67, 28.5], [-7.48, 5.59, 6.72], [-7.47, 3.72, 6.86], [-0.0, 3.73, 8.21], [-7.47, 7.46, 9.61], [-7.47, 5.59, 10.08], [-8.96, 3.73, 10.96], [-8.97, 5.59, 11.42], [-7.47, 5.6, 12.8], [-8.97, 5.6, 14.18], [-8.97, 7.46, 14.63], [-7.47, 5.6, 15.54], [-7.47, 3.73, 15.99], [-8.97, 3.73, 17.38], [-7.47, 7.46, 18.76], [-7.47, 5.6, 19.21], [-5.98, 3.73, 20.12], [-5.98, 5.6, 20.57], [-7.47, 5.6, 21.96], [-0.0, 5.59, 23.34], [-0.01, 7.46, 23.8], [-7.47, 5.59, 24.63], [-7.47, 3.7, 25.17], [-0.01, 3.63, 26.56], [-7.47, 7.38, 27.87], [-7.47, 5.56, 27.48], [-5.21, 3.1, 53.77], [-5.22, 5.42, 52.32], [-7.46, 1.87, 52.41], [-5.21, 0.58, 50.51], [-7.47, 4.35, 50.67], [-5.22, 3.01, 48.79], [-7.46, 6.87, 48.85], [-5.22, 5.62, 47.07], [-7.46, 1.89, 47.07], [-5.22, 0.64, 45.32], [-7.46, 4.37, 45.32], [-5.22, 3.13, 43.57], [-7.46, 6.86, 43.57], [-5.22, 5.62, 41.82], [-7.46, 1.89, 41.82], [-5.22, 0.64, 40.07], [-7.46, 4.37, 40.07], [-5.22, 3.13, 38.32], [-7.46, 6.86, 38.32], [-5.22, 5.62, 36.57], [-7.46, 1.89, 36.57], [-5.23, 0.71, 34.88], [-7.46, 4.42, 34.76], [-5.22, 3.15, 32.96], [-7.46, 6.96, 33.2], [-5.18, 5.78, 31.49], [-7.46, 2.06, 31.19], [-7.46, 4.62, 30.12], [-0.73, 3.1, 53.77], [-0.74, 5.42, 52.32], [-2.97, 1.87, 52.41], [-0.73, 0.58, 50.51], [-2.98, 4.35, 50.67], [-0.74, 3.01, 48.79], [-2.98, 6.87, 48.85], [-0.74, 5.62, 47.07], [-2.98, 1.89, 47.07], [-0.74, 0.64, 45.32], [-2.98, 4.37, 45.32], [-0.74, 3.13, 43.57], [-2.98, 6.86, 43.57], [-0.74, 5.62, 41.82], [-2.98, 1.89, 41.82], [-0.74, 0.64, 40.07], [-2.98, 4.37, 40.07], [-0.74, 3.13, 38.32], [-2.98, 6.86, 38.32], [-0.74, 5.62, 36.57], [-2.98, 1.89, 36.57], [-0.73, 0.71, 34.88], [-2.98, 4.44, 34.8], [-0.74, 3.15, 32.96], [-2.98, 6.93, 33.2], [-0.78, 5.78, 31.48], [-2.98, 2.0, 31.03], [-2.98, 4.53, 30.01]], "largest_force_eV_per_A": 0.051}, "notes_on_the_results": {"warnings": ["PbSe's bare levels, and so the dipole, are those of its partly filled plane, and may be far from a real surface's. So may the line-up, where the crystals hardly bond.", "Spin–orbit coupling may close or invert PbSe's gap, so its edges may be out by a few tenths of an eV.", "The comparison with measurements had no search of the whole zone, and took every spin–orbit shift from r²SCAN, so it doesn't test how the edges of Li₂PdO₂ and PbSe are found here."]}, "run_times": ["structure search with the learned potential PET-MAD and D3 (206 atoms): 447 s on 16 vCPUs (AMD EPYC).", "r²SCAN+rVV10 potentials and edges of a bulk crystal in our DFT code, 2 runs (2 to 5 atoms): 4 to 11 s each on 16 vCPUs (AMD EPYC, Intel Xeon).", "HSE06 band edges of a bulk crystal in our DFT code, 2 runs (2 to 5 atoms): 6 s each on 16 vCPUs (AMD EPYC).", "r²SCAN+rVV10 relaxation of a slab in our DFT code, 3 runs (56 to 206 atoms): 36 to 384 s each on 16 vCPUs (AMD EPYC).", "r²SCAN+rVV10 single point of a slab in our DFT code (206 atoms): 261 s on 60 vCPUs (AMD EPYC).", "r²SCAN+rVV10 single point of a slab in our DFT code, 2 runs (56 to 150 atoms): 55 to 148 s each on 16 vCPUs (AMD EPYC).", "HSE06 band edges of Li₂PdO₂, at listed points and over the zone, in our DFT code (5 atoms): 8 s on 16 vCPUs (Intel Xeon).", "HSE06 band edges of PbSe, at listed points and over the zone, in our DFT code (2 atoms): 9 s on 16 vCPUs (Intel Xeon).", "HSE06 band edges of PbSe over the zone, without and with spin–orbit coupling, each started from r²SCAN, in our DFT code (2 atoms): 41 s on 16 vCPUs (Intel Xeon)."]}